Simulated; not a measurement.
{"formula": "TlCmW2O8", "space_group": "C2/c", "property": "orbital make-up of the electronic states", "method": {"name": "r²SCAN, with Löwdin's projections of the states", "program": "our DFT code", "known_error": "In our tests on 61 crystals, our DFT code and VASP agreed within 0.05 eV on a centre and 1 point on a share nine times in ten, but another choice of orbitals often changes a share by 10 to 60% of itself, and typically moves a centre by 0.1 eV, or by 0.3 for an early metal's d and 0.7 for a metal's p."}, "notes": ["Our DFT code projects the states on free atoms' orbitals, made orthogonal by Löwdin's method, and our own script averages over energy, so counts and shares are approximate.", "A shell's centre is the mean energy of the middle 80% of its filled states, over all its element's atoms, and its marks are the means around their 10% and 90% points. Its count includes its share of the bonds, so a formally empty shell has one too.", "What a shell has below the lowest energy that is counted, as in the 2s bands of N, O and F, is left out, so its count can be short.", "Energies are from the valence-band top, and states are counted down to −12 eV, or −17 for Tl 6s. A shell may have gaps between its marks, so its centre is a mean and needn't be a level. Weight in a distant band can pull a mark far out, and the centre too.", "In reality the 5f states of Cm are much changed by spin–orbit coupling and by correlation, which are left out, so their figures are only a rough guide.", "The shares of the highest filled and the lowest empty state are means over any states that are degenerate with them. Those within 0.3 eV can differ, since a flatter band nearby can outweigh that state.", "The rest of the states lies in shells that aren't named, such as most elements' outer s, or in no orbital, as between the atoms. Most metals' empty p shells aren't projected on, so their neighbours' counts and shares take in part of that weight.", "The d shell of Cm is wide enough to take in part of the neighbours' states, so its weight in the filled states can be too high.", "These states are calculated without spin–orbit coupling, which would split Tl 6p and W 5d.", "The remaining notes are on the crystal's structure and ground state.", "Rough estimates, from structures that learned potentials relaxed, put some other structures of this formula higher, and DFT didn't calculate them.", "Nearly all the compounds of Cm from which the hull is built are copies of like elements' compounds, so a missing competing phase is likelier than usual.", "In a wide-gap oxide of Ti, V, Nb, Ta, Mo or W, the gap in r²SCAN is typically 0 to 15% below the measured edge of absorption, by our tests.", "With spin–orbit coupling a gap in r²SCAN is usually too narrow, so it needn't be nearer the real one than the gap without.", "r²SCAN can choose the wrong magnetic order, or give one to a crystal that really has none."], "structure": {"cell": {"a": 10.827, "b": 10.652, "c": 7.61, "beta": 130.64}, "sites": [["Tl", "4e", 0, 0.2063, 0.25], ["Cm", "4e", 0, 0.7737, 0.25], ["W", "8f", 0.1937, 0.4993, 0.7329], ["O", "8f", 0.0248, 0.3944, 0.9747], ["O", "8f", 0.1315, 0.0779, 0.6903], ["O", "8f", 0.188, 0.4295, 0.4401], ["O", "8f", 0.2312, 0.1559, 0.1339]], "relaxed_in": "r²SCAN", "starting_structure": "a guess, made by putting other elements into another crystal's structure, with its cell estimated from like compounds, by learned potentials and a fit to DFT's volumes"}, "values": {"filled_shells": {"Tl 6s": {"electrons_per_atom": 1.9, "centre_eV": -2.41, "lower_mark_eV": -5.4, "upper_mark_eV": -0.7}, "Tl 6p": {"electrons_per_atom": 0.4, "centre_eV": -3.24, "lower_mark_eV": -5.3, "upper_mark_eV": -1.2}, "Cm 6d": {"electrons_per_atom": 1.1, "centre_eV": -3.36, "lower_mark_eV": -5.5, "upper_mark_eV": -1.2}, "Cm 5f": {"electrons_per_atom": 7.1, "centre_eV": -0.45, "lower_mark_eV": -1.8, "upper_mark_eV": -0.1}, "W 5d": {"electrons_per_atom": 3.1, "centre_eV": -4.4, "lower_mark_eV": -5.6, "upper_mark_eV": -2.2}, "O 2p": {"electrons_per_atom": 4.8, "centre_eV": -2.71, "lower_mark_eV": -5.2, "upper_mark_eV": -0.9}}, "shares_within_0.3_eV_of_the_valence_band_top_percent": {"Cm 5f": 73, "O 2p": 23, "W 5d": 1, "Cm 6d": 1, "Tl 6s": 1, "the rest": 1}, "shares_within_0.3_eV_of_the_conduction_band_bottom_percent": {"W 5d": 61, "O 2p": 22, "Tl 6p": 6, "Cm 6d": 5, "Cm 5f": 3, "the rest": 3}, "shares_of_the_highest_filled_state_percent": {"Cm 5f": 67, "O 2p": 29, "Cm 6d": 1, "W 5d": 1, "the rest": 1}, "shares_of_the_lowest_empty_state_percent": {"W 5d": 60, "O 2p": 19, "Tl 6p": 9, "Cm 6d": 7, "Cm 5f": 1, "the rest": 3}}, "ground_state": {"method": "r²SCAN", "program": "our DFT code", "energy_above_hull_meV_per_atom": 0, "magnetic_order": "antiferromagnetic"}, "run_times": {"this_property": ["Our DFT code, r²SCAN single point with density of states (24 atoms, 80 k-points, 810-point k-mesh for the density of states, spin-polarised): 8.2 min on 16 vCPUs (Intel Xeon)."]}}